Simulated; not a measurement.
{"title": "Diffusion of Ar through TiSi, as an interstitial", "series": ["Ar in silicides, between the sites", "Light impurities in TiSi, between the sites"], "method": "Plane-wave PAW DFT in VASP 6.6.1, in a neutral periodic cell of the ideal crystal, of fixed size, with no spin–orbit coupling. The supercells have no spin, though PBEsol tested the guest's main structures for a moment. The learned potentials PET-MAD-S 1.6 and PET-OMat-S 1.0 proposed structures and shaped the optimiser's steps, and give none of the values. r²SCAN relaxed them with quicker settings: a coarse 2×2×2 k-mesh, a smearing of 0.2 eV, a cutoff of 400 eV, and softer PAW datasets, some with fewer semicore shells. Those also gave the guest's force constants, by central differences with the host held still. Its final energies are single points at 500 eV, with the recommended or harder datasets, on a 5×5×5 mesh in the coarse mesh's density (Harris's energy), extrapolated from a smearing of 0.1 eV to none. For those each structure was given any symmetry that it had within 0.1 Å, and stretched to those datasets' lattice, which was relaxed at 800 eV. r²SCAN+rVV10, PBEsol and RPBE gave single points at those structures on the coarse mesh, stretched to each one's own lattice (for r²SCAN+rVV10 only to first order, by the pressure), and take r²SCAN's correction for the mesh and its force constants. Each relaxed its own gases and elements.", "search": "Between them the potentials found 17 forms and tried 128 paths. r²SCAN's runs on those that could matter numbered 90 for single points, 5 for relaxations and 8 for searches for saddles. Each new saddle that converged was followed down to its ends. Twenty random cases were searched again, harder and from another seed but with the same potentials. They gave no path that was over 0.02 eV (1%) lower. The guest may push out a host atom that stays near, but the crystal has no other defect. In a real film, grain boundaries are often much faster than the lattice.", "definitions": "A migration barrier is the highest saddle of the lowest path found on which the guest can travel without end in those directions, over its lowest form. Directions are on the conventional cell's three axes. The diffusivity is a lone interstitial's, from harmonic transition-state theory for each hop found, summed over the crystal's network of them. It counts only the guest's own vibrations, and leaves out the host's, tunnelling, recrossing, expansion, melting and changes of phase. The theory fails where a barrier is under a few kT, and an error of 0.1 eV is 0.75 decades at 400 °C. The activation energy and D₀ are those of the tangent to ln D against 1/kT. The permeability is the interstitials' steady flux times a film's thickness, with 1 bar of each named gas on one side and no guest on the other. It assumes a dilute solution, surfaces in equilibrium with the gases, and that no compound of the guest forms, so under a reactive gas it's only a coefficient, to be scaled down to the guest's real activity. A relaxation volume is the defect's swelling of the crystal at a fixed shape: the rise in the cell's pressure times its volume, over the bulk modulus for an even scaling of the perfect crystal. A free crystal's can differ much where the crystal is anisotropic or its atoms shift under pressure, and a small one even in sign. The strain energy is roughly what the even swelling would release, and hasn't been taken off.", "known_errors": "We found no sound measurement for this sort of guest and host, so these values are unchecked. In tests, a still finer mesh moved barriers by up to 0.04 eV (3%) in eight cases, harder datasets at 600 eV by up to 0.01 eV (1%) in six, and a self-consistent density by as much in five. The fine mesh's own correction can be 0.2 eV (about 10%), so the path that the coarse one chose may not be quite the lowest. The cell's size wasn't tested. Relaxation volumes come from the coarse mesh, and were up to 12% off for five interstitials, and probably about 20% for copper's vacancy, though one doubtful test gave 50%. A hop that seemed to lie well under the highest had only one single point, which can miss its top.", "doubts": ["Some of these results are doubtful; see the notes after them."], "host": {"name": "TiSi", "structure": "FeB type", "space_group": "Pnma (62)", "r²SCAN lattice constants, Å": [6.513, 3.634, 4.994], "r²SCAN bulk modulus, under a uniform stretch with no relaxation, GPa": 155, "supercell": "96 sites, about 12 Å or more from their images", "formation energy, eV per atom": {"r²SCAN": -0.8, "r²SCAN+rVV10": -0.82, "PBEsol": -0.85, "RPBE": -0.74}, "r²SCAN mean Bader charges, e": {"Ti": 1.23, "Si": -1.23}}, "traps": "In r²SCAN, the Si vacancy binds this guest by 5.94 eV. In r²SCAN, the Ti vacancy binds this guest by 4.49 eV. With vacancies in equilibrium, r²SCAN has at most about 10^-24 of the guests as interstitials at 400 °C. So a measured diffusivity would be that much lower, unless the guest moves faster with vacancies, which wasn't calculated. Such traps lower the effective diffusivity, but not the steady permeation by interstitials.", "values": {"migration barrier along [0 1 0], eV": {"static": {"r²SCAN": 1.37, "r²SCAN+rVV10": 1.37, "PBEsol": 1.29, "RPBE": 1.3}, "with zero-point energies": {"r²SCAN": 1.36, "r²SCAN+rVV10": 1.36, "PBEsol": 1.28, "RPBE": 1.29}}, "migration barrier in all three dimensions, eV": {"static": {"r²SCAN": 2.08, "r²SCAN+rVV10": 2.08, "PBEsol": 2.05, "RPBE": 1.96}, "with zero-point energies": {"r²SCAN": 2.07, "r²SCAN+rVV10": 2.08, "PBEsol": 2.03, "RPBE": 1.95}}, "agreement": "r²SCAN, r²SCAN+rVV10, PBEsol and RPBE put the lowest static barrier from 1.29 to 1.37 eV, a spread of 6% of r²SCAN's value.", "diffusivity in the fastest direction": {"direction, in r²SCAN at 400 °C": "along [0 1 0]", "log₁₀ D, with D in m²/s": {"100 °C": {"r²SCAN": -24.9, "r²SCAN+rVV10": -24.9, "PBEsol": -23.8, "RPBE": -23.8}, "400 °C": {"r²SCAN": -16.6, "r²SCAN+rVV10": -16.6, "PBEsol": -16.0, "RPBE": -16.0}, "800 °C": {"r²SCAN": -12.7, "r²SCAN+rVV10": -12.8, "PBEsol": -12.4, "RPBE": -12.4}}, "activation energy at 400 °C, eV": {"r²SCAN": 1.38, "r²SCAN+rVV10": 1.38, "PBEsol": 1.3, "RPBE": 1.3}, "log₁₀ D₀ at 400 °C, with D₀ in m²/s": {"r²SCAN": -6.3, "r²SCAN+rVV10": -6.3, "PBEsol": -6.3, "RPBE": -6.3}}, "diffusivity in the slowest direction": {"direction, in r²SCAN at 400 °C": "along [0 0 1]", "log₁₀ D, with D in m²/s": {"100 °C": {"r²SCAN": -34.5, "r²SCAN+rVV10": -34.5, "PBEsol": -33.8, "RPBE": -32.8}, "400 °C": {"r²SCAN": -22.0, "r²SCAN+rVV10": -22.1, "PBEsol": -21.6, "RPBE": -21.1}, "800 °C": {"r²SCAN": -16.3, "r²SCAN+rVV10": -16.3, "PBEsol": -16.0, "RPBE": -15.7}}, "activation energy at 400 °C, eV": {"r²SCAN": 2.06, "r²SCAN+rVV10": 2.06, "PBEsol": 2.01, "RPBE": 1.95}, "log₁₀ D₀ at 400 °C, with D₀ in m²/s": {"r²SCAN": -6.6, "r²SCAN+rVV10": -6.6, "PBEsol": -6.6, "RPBE": -6.5}}, "log₁₀ of the permeability in the fastest direction, in atoms m⁻¹ s⁻¹": {"under Ar": {"100 °C": {"r²SCAN": -143.4, "r²SCAN+rVV10": -142.0, "PBEsol": -135.2, "RPBE": -140.6}, "400 °C": {"r²SCAN": -72.7, "r²SCAN+rVV10": -71.9, "PBEsol": -68.1, "RPBE": -71.2}, "800 °C": {"r²SCAN": -39.9, "r²SCAN+rVV10": -39.4, "PBEsol": -37.0, "RPBE": -38.9}}}}, "the lowest form, in r²SCAN": {"form": "The guest lies 0.86 Å from the nearest site, which is one of Si. Site with no atom of its own within 0.7 Å: Si (0.9 Å from the guest). An atom of Si (2.8 Å from the guest) lies off the sites, or shares one.", "guest's nearest atoms' distances, Å": {"Ti": [2.28, 2.41, 2.41], "Si": [2.77]}, "guest's Bader charge, e": -0.31, "guest's Bader volume, Å³": 15.3, "quanta of the guest's vibrations, meV": [31, 32, 41], "relaxation volume, Å³": 29.1, "strain energy of the fixed cell, eV": 0.29, "atoms around the guest (x y z from it, Å)": "Ti -1.26 0.00 1.89; Ti 1.38 -1.95 0.30; Ti 1.38 1.95 0.30; Si -2.14 0.00 -1.76; Si 0.48 -1.82 -2.29; Si 0.48 1.82 -2.29; Si 3.10 0.00 0.19; Ti -2.11 -2.18 -0.95; Ti -2.11 2.18 -0.95; Ti 2.31 0.00 -2.25; Si 0.41 -1.81 2.72; Si 0.41 1.81 2.72; Si -3.40 0.00 0.20"}, "the highest saddle for travel along [0 1 0], in r²SCAN": {"on a hop in which": "the guest moves 2.56 Å", "form": "The guest lies 1.45 Å from the nearest site, which is one of Ti. Site with no atom of its own within 0.7 Å: Ti (1.5 Å from the guest). An atom of Ti (2.2 Å from the guest) lies off the sites, or shares one.", "guest's nearest atoms' distances, Å": {"Ti": [2.21, 2.26, 2.85], "Si": [2.25, 2.59]}, "guest's Bader charge, e": -0.43, "guest's Bader volume, Å³": 14.6, "quanta of the guest's vibrations across the path, meV": [38, 50], "relaxation volume, Å³": 30.0, "strain energy of the fixed cell, eV": 0.31, "atoms around the guest (x y z from it, Å)": "Ti -1.43 -0.77 -1.50; Si -0.17 -0.87 2.06; Ti 1.65 1.48 0.46; Si 0.53 1.24 -2.21; Ti -2.00 1.17 1.66; Ti 1.37 -2.51 0.48; Si 0.51 -2.42 -2.04; Si 0.49 1.18 2.98; Ti 2.37 -0.61 -2.14; Si 3.16 -0.62 0.48; Si -2.86 1.23 -0.99; Ti -0.98 3.01 -0.93; Si -0.12 2.98 1.50; Si -3.36 -0.66 0.44"}, "path": {"about": "These hops can be repeated without end, with any steps between forms that differ by under 0.35 Å, which are taken to have no barrier and aren't listed. Energies here are r²SCAN's with the quicker settings, which can be 0.1 eV or more off, over form A, which is the lowest. A form with no energy wasn't fully relaxed in DFT, and its shape may be a learned potential's.", "forms": {"A": {"energy, eV": 0.0, "form": "The guest lies 0.86 Å from the nearest site, which is one of Si. Site with no atom of its own within 0.7 Å: Si (0.9 Å from the guest). An atom of Si (2.8 Å from the guest) lies off the sites, or shares one.", "guest's nearest atoms' distances, Å": {"Ti": [2.28, 2.41, 2.41], "Si": [2.77]}}, "B": {"energy, eV": 0.15, "form": "The guest lies 2.03 Å from the nearest site, which is one of Ti.", "guest's nearest atoms' distances, Å": {"Ti": [2.29, 2.29, 2.3, 2.3], "Si": [2.57, 2.61, 2.62, 2.62]}}}, "hops": [{"from": "A", "to": "B", "top, eV": null, "note": "No saddle was shown to join these forms. The path is a learned potential's or a straight one, which DFT checked only by single points."}, {"from": "B", "to": "B", "in which": "the guest moves 2.56 Å", "top, eV": 1.39}, {"from": "B", "to": "A", "top, eV": null, "note": "No saddle was shown to join these forms. The path is a learned potential's or a straight one, which DFT checked only by single points."}]}, "notes_on_the_results": {"doubts": ["The fixed cell holds 0.29 eV of strain with the lowest interstitial, and in a larger one its energy would probably be lower by half of that or more.", "The fixed cell holds 0.31 eV of strain with the highest saddle, and in a larger one its energy would probably be lower by half of that or more.", "The hop that limits travel in all three dimensions has no final energy, so that barrier is rougher.", "The barrier of a further direction rests on a hop that DFT checked only by single points, as no descent from a saddle confirmed it. Without that hop the quicker settings give 2.32 eV, in place of 2.12."]}, "run_times": ["a perfect crystal, relaxed in r²SCAN in VASP, 4 runs (2 to 8 atoms): 74 to 1,187 s each on 32 vCPUs (AMD EPYC, Intel Xeon).", "a perfect crystal, relaxed in PBEsol in VASP, 3 runs (2 to 8 atoms): 35 to 664 s each on 32 vCPUs (AMD EPYC).", "a perfect crystal, relaxed in RPBE in VASP, 3 runs (2 to 8 atoms): 33 to 858 s each on 32 vCPUs (AMD EPYC, Intel Xeon).", "a perfect crystal, relaxed in r²SCAN+rVV10 in VASP, 3 runs (2 to 8 atoms): 77 to 810 s each on 32 vCPUs (AMD EPYC, Intel Xeon).", "a reference gas, relaxed in r²SCAN in VASP, with its vibrations (1 atoms): 55 s on 16 vCPUs (AMD EPYC).", "a reference gas, relaxed in PBEsol in VASP, with its vibrations (1 atoms): 25 s on 16 vCPUs (Intel Xeon).", "a reference gas, relaxed in RPBE in VASP, with its vibrations (1 atoms): 31 s on 16 vCPUs (AMD EPYC).", "a reference gas, relaxed in r²SCAN+rVV10 in VASP, with its vibrations (1 atoms): 80 s on 16 vCPUs (Intel Xeon).", "single points in r²SCAN and r²SCAN+rVV10 in VASP, with Bader charges by critic2, and r²SCAN's levels on the fine mesh, 7 runs (96 to 97 atoms): 2,287 to 10,643 s each on 32 vCPUs (AMD EPYC, Intel Xeon).", "a PBEsol single point in VASP, on the coarse mesh, 7 runs (96 to 97 atoms): 490 to 1,125 s each on 16 vCPUs (AMD EPYC, Intel Xeon).", "a RPBE single point in VASP, on the coarse mesh, 7 runs (96 to 97 atoms): 429 to 873 s each on 16 vCPUs (AMD EPYC, Intel Xeon).", "a search for forms and paths with the learned potential PET-MAD-S 1.6, which only proposes structures (97 atoms): 1,439 s on 8 vCPUs (AMD EPYC).", "a search for forms and paths with the learned potential PET-OMat-S 1.0, which only proposes structures (97 atoms): 702 s on 8 vCPUs (AMD EPYC).", "the choice of the next runs, with any further paths from the learned potential PET-MAD-S 1.6, 9 runs: 2 to 213 s each on 4 vCPUs (AMD EPYC, Intel Xeon).", "a r²SCAN single point in VASP, to screen a proposed structure, 90 runs (97 atoms): 358 to 928 s each on 16 vCPUs (AMD EPYC, Intel Xeon).", "a r²SCAN relaxation in VASP, with the guest's force constants, 5 runs (97 atoms): 1,514 to 3,861 s each on 32 vCPUs (AMD EPYC, Intel Xeon).", "a r²SCAN search for a saddle in VASP, with the guest's force constants and a descent to its ends, 8 runs (97 atoms): 3,966 to 11,655 s each on 32 vCPUs (AMD EPYC, Intel Xeon).", "PBEsol single points in VASP, with and without spin, 2 runs (97 atoms): 1,142 to 1,933 s each on 16 vCPUs (AMD EPYC, Intel Xeon)."]}